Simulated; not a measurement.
{"series": "added HCl, on hydroxylated bixbyite In₂O₃(111), with 3.4 bridging OH per nm²", "what_changes": "the coverage", "about": "These values are gathered from the members' own records, and the series may have further members that aren't given here. A pair of members is compared in the methods that have both. The methods disagree on it if two put it in opposite orders, each by more than any stated margin, and it's otherwise too close to tell if one is within that margin. Signs are counted likewise. A percentage is null where the mean size is within the margin. Agreement between methods doesn't show that they're right.", "quantities": [{"quantity": "the mean energy of HCl(g) → HCl(surface, split or whole), in eV", "methods_and_checks": ["r²SCAN+rVV10, on the lowest structures that a search on learned potentials and DFT's relaxations found. A mean or a change counts from the starting surface. RPBE, rev-vdW-DF2 and HSE06 are single points on the r²SCAN+rVV10 structures and lattice, and of those only rev-vdW-DF2 has dispersion. The cell keeps the untreated lattice, so a modified layer can be strained. Energies have no zero-point, thermal or spin–orbit terms, and none is a barrier. These values haven't been checked against measurements."], "members": [{"member": "0.6 per nm², or 1 for each (1×1) cell of the unreconstructed face", "note": "Back bonds broken in the cell: 2 (2 of them to the starting surface's bridging OH, NHₓ or F). Added atoms that lie beneath a neighbour, other than H on N, O or a halogen: 0. Still whole: 0 of the 1 HCl. New bonds among the surface's own atoms: 1 In–O. Formed, and still on the surface: 1 H₂O (1 bonded to an atom of the surface).", "r²SCAN+rVV10": -2.17, "RPBE": -1.39, "rev-vdW-DF2": -1.91, "HSE06": -1.89}, {"member": "1.1 per nm², or 2 for each (1×1) cell of the unreconstructed face", "note": "Back bonds broken in the cell: 2 (2 of them to the starting surface's bridging OH, NHₓ or F). Added atoms that lie beneath a neighbour, other than H on N, O or a halogen: 0. Still whole: 0 of the 2 HCl. New bonds among the surface's own atoms: 1 In–O. Formed, and still on the surface: 1 H₂O (1 bonded to an atom of the surface).", "r²SCAN+rVV10": -2.16, "RPBE": -1.33, "rev-vdW-DF2": -1.87, "HSE06": -1.88}, {"member": "2.3 per nm², or 4 for each (1×1) cell of the unreconstructed face", "note": "Back bonds broken in the cell: 5 (5 of them to the starting surface's bridging OH, NHₓ or F). Added atoms that lie beneath a neighbour, other than H on N, O or a halogen: 0. Still whole: 0 of the 4 HCl. New bonds among the surface's own atoms: 2 In–O. Formed, and still on the surface: 2 H₂O (2 bonded to an atom of the surface).", "r²SCAN+rVV10": -1.94, "RPBE": -1.06, "rev-vdW-DF2": -1.64, "HSE06": -1.65}, {"member": "3.4 per nm², or 6 for each (1×1) cell of the unreconstructed face", "note": "Back bonds broken in the cell: 4 (4 of them to the starting surface's bridging OH, NHₓ or F). Added atoms that lie beneath a neighbour, other than H on N, O or a halogen: 0. Still whole: 0 of the 6 HCl. New bonds among the surface's own atoms: 1 In–O. Formed, and still on the surface: 3 H₂O (3 bonded to an atom of the surface).", "r²SCAN+rVV10": -1.75, "RPBE": -0.94, "rev-vdW-DF2": -1.48, "HSE06": -1.48}, {"member": "4.5 per nm², or 8 for each (1×1) cell of the unreconstructed face", "note": "Back bonds broken in the cell: 3 (3 of them to the starting surface's bridging OH, NHₓ or F). Added atoms that lie beneath a neighbour, other than H on N, O or a halogen: 0. Still whole: 0 of the 8 HCl. Formed, and still on the surface: 3 H₂O (3 bonded to an atom of the surface).", "r²SCAN+rVV10": -1.65, "RPBE": -0.83, "rev-vdW-DF2": -1.38, "HSE06": -1.35}], "agreement": {"margin": 0.03, "all methods": {"on_each_member's_sign": {"agree": 5, "disagree": 0}, "on_each_pair's_order": {"agree": 9, "disagree": 0, "too_close_to_tell": 1}}, "RPBE against r²SCAN+rVV10": {"on_each_member's_sign": {"agree": 5, "disagree": 0}, "on_each_pair's_order": {"agree": 9, "disagree": 0, "too_close_to_tell": 1}, "mean_difference": 0.824, "mean_absolute_difference_as_percent_of_the_mean_size": 42.6, "mean_absolute_difference_in_changes_between_members_as_percent_of_their_mean_size": 15.2}, "rev-vdW-DF2 against r²SCAN+rVV10": {"on_each_member's_sign": {"agree": 5, "disagree": 0}, "on_each_pair's_order": {"agree": 9, "disagree": 0, "too_close_to_tell": 1}, "mean_difference": 0.278, "mean_absolute_difference_as_percent_of_the_mean_size": 14.4, "mean_absolute_difference_in_changes_between_members_as_percent_of_their_mean_size": 6.9}, "HSE06 against r²SCAN+rVV10": {"on_each_member's_sign": {"agree": 5, "disagree": 0}, "on_each_pair's_order": {"agree": 9, "disagree": 0, "too_close_to_tell": 1}, "mean_difference": 0.284, "mean_absolute_difference_as_percent_of_the_mean_size": 14.7, "mean_absolute_difference_in_changes_between_members_as_percent_of_their_mean_size": 4.8}}}, {"quantity": "the rise of the vacuum level over the slab's inside, in eV", "methods_and_checks": ["r²SCAN+rVV10, on the lowest structures that a search on learned potentials and DFT's relaxations found. A mean or a change counts from the starting surface. RPBE, rev-vdW-DF2 and HSE06 are single points on the r²SCAN+rVV10 structures and lattice, and of those only rev-vdW-DF2 has dispersion. The cell keeps the untreated lattice, so a modified layer can be strained. Energies have no zero-point, thermal or spin–orbit terms, and none is a barrier. These values haven't been checked against measurements. A rebuilt layer's shift of levels depends on the structure that its search ended in, which all the methods share. In 76 such layers a second search moved it by a mean 22% (0.24 eV) in r²SCAN+rVV10, and by up to 2 eV, with a change of sign. It moved 78 plain overlayers' shifts by a mean 4%, and seven of those by 0.05 to 0.5 eV."], "members": [{"member": "0.6 per nm², or 1 for each (1×1) cell of the unreconstructed face", "r²SCAN+rVV10": 0.37, "RPBE": 0.35, "rev-vdW-DF2": 0.35, "HSE06": 0.38}, {"member": "1.1 per nm², or 2 for each (1×1) cell of the unreconstructed face", "r²SCAN+rVV10": 0.7, "RPBE": 0.68, "rev-vdW-DF2": 0.66, "HSE06": 0.73}, {"member": "2.3 per nm², or 4 for each (1×1) cell of the unreconstructed face", "r²SCAN+rVV10": 1.06, "RPBE": 1.04, "rev-vdW-DF2": 0.99, "HSE06": 1.11}, {"member": "3.4 per nm², or 6 for each (1×1) cell of the unreconstructed face", "r²SCAN+rVV10": 1.56, "RPBE": 1.53, "rev-vdW-DF2": 1.45, "HSE06": 1.63}, {"member": "4.5 per nm², or 8 for each (1×1) cell of the unreconstructed face", "r²SCAN+rVV10": 2.13, "RPBE": 2.09, "rev-vdW-DF2": 1.99, "HSE06": 2.22}], "agreement": {"margin": 0.03, "all methods": {"on_each_member's_sign": {"agree": 5, "disagree": 0}, "on_each_pair's_order": {"agree": 10, "disagree": 0}}, "RPBE against r²SCAN+rVV10": {"on_each_member's_sign": {"agree": 5, "disagree": 0}, "on_each_pair's_order": {"agree": 10, "disagree": 0}, "mean_difference": -0.026, "mean_absolute_difference_as_percent_of_the_mean_size": 2.2, "mean_absolute_difference_in_changes_between_members_as_percent_of_their_mean_size": 1.1}, "rev-vdW-DF2 against r²SCAN+rVV10": {"on_each_member's_sign": {"agree": 5, "disagree": 0}, "on_each_pair's_order": {"agree": 10, "disagree": 0}, "mean_difference": -0.076, "mean_absolute_difference_as_percent_of_the_mean_size": 6.5, "mean_absolute_difference_in_changes_between_members_as_percent_of_their_mean_size": 7.1}, "HSE06 against r²SCAN+rVV10": {"on_each_member's_sign": {"agree": 5, "disagree": 0}, "on_each_pair's_order": {"agree": 10, "disagree": 0}, "mean_difference": 0.05, "mean_absolute_difference_as_percent_of_the_mean_size": 4.3, "mean_absolute_difference_in_changes_between_members_as_percent_of_their_mean_size": 4.6}}}, {"quantity": "the energy to take off H₂O(g), in eV", "methods_and_checks": ["r²SCAN+rVV10. Each value is one local removal from the lowest structure that a search found, with ligands from within 5 Å. What stays behind was only relaxed, so a value is an upper bound, and can jump by several eV between members with the atom that was within reach and how well its hole heals. All the methods share those structures, so their agreement doesn't make such a jump a trend in etching. None has been checked against a measurement. RPBE, rev-vdW-DF2 and HSE06 are single points on the r²SCAN+rVV10 structures and lattice, and of those only rev-vdW-DF2 has dispersion. The cell keeps the untreated lattice, so a modified layer can be strained. Energies have no zero-point, thermal or spin–orbit terms, and none is a barrier."], "members": [{"member": "0.6 per nm², or 1 for each (1×1) cell of the unreconstructed face", "note": "Bonds cut: 1 In–O. It had 2 of its 2 ligands already.", "r²SCAN+rVV10": 1.22, "RPBE": 0.57, "rev-vdW-DF2": 1.04, "HSE06": 0.93}, {"member": "1.1 per nm², or 2 for each (1×1) cell of the unreconstructed face", "note": "Bonds cut: 1 In–O. It had 2 of its 2 ligands already.", "r²SCAN+rVV10": 1.27, "RPBE": 0.59, "rev-vdW-DF2": 1.09, "HSE06": 0.98}, {"member": "2.3 per nm², or 4 for each (1×1) cell of the unreconstructed face", "note": "Bonds cut: 1 In–O. It had 2 of its 2 ligands already.", "r²SCAN+rVV10": 1.03, "RPBE": 0.33, "rev-vdW-DF2": 0.83, "HSE06": 0.74}, {"member": "3.4 per nm², or 6 for each (1×1) cell of the unreconstructed face", "note": "Bonds cut: 1 In–O. It had 2 of its 2 ligands already.", "r²SCAN+rVV10": 0.9, "RPBE": 0.31, "rev-vdW-DF2": 0.74, "HSE06": 0.69}, {"member": "4.5 per nm², or 8 for each (1×1) cell of the unreconstructed face", "note": "Bonds cut: 1 In–O. It had 2 of its 2 ligands already.", "r²SCAN+rVV10": 0.86, "RPBE": 0.2, "rev-vdW-DF2": 0.67, "HSE06": 0.56}], "agreement": {"margin": 0.03, "all methods": {"on_each_member's_sign": {"agree": 5, "disagree": 0}, "on_each_pair's_order": {"agree": 8, "disagree": 0, "too_close_to_tell": 2}}, "RPBE against r²SCAN+rVV10": {"on_each_member's_sign": {"agree": 5, "disagree": 0}, "on_each_pair's_order": {"agree": 8, "disagree": 0, "too_close_to_tell": 2}, "mean_difference": -0.656, "mean_absolute_difference_as_percent_of_the_mean_size": 62.1, "mean_absolute_difference_in_changes_between_members_as_percent_of_their_mean_size": 21.9}, "rev-vdW-DF2 against r²SCAN+rVV10": {"on_each_member's_sign": {"agree": 5, "disagree": 0}, "on_each_pair's_order": {"agree": 10, "disagree": 0}, "mean_difference": -0.182, "mean_absolute_difference_as_percent_of_the_mean_size": 17.2, "mean_absolute_difference_in_changes_between_members_as_percent_of_their_mean_size": 7.9}, "HSE06 against r²SCAN+rVV10": {"on_each_member's_sign": {"agree": 5, "disagree": 0}, "on_each_pair's_order": {"agree": 10, "disagree": 0}, "mean_difference": -0.276, "mean_absolute_difference_as_percent_of_the_mean_size": 26.1, "mean_absolute_difference_in_changes_between_members_as_percent_of_their_mean_size": 15.8}}}, {"quantity": "the energy to take off InCl₃(g), in eV", "methods_and_checks": ["r²SCAN+rVV10. Each value is one local removal from the lowest structure that a search found, with ligands from within 5 Å. What stays behind was only relaxed, so a value is an upper bound, and can jump by several eV between members with the atom that was within reach and how well its hole heals. All the methods share those structures, so their agreement doesn't make such a jump a trend in etching. None has been checked against a measurement. RPBE, rev-vdW-DF2 and HSE06 are single points on the r²SCAN+rVV10 structures and lattice, and of those only rev-vdW-DF2 has dispersion. The cell keeps the untreated lattice, so a modified layer can be strained. Energies have no zero-point, thermal or spin–orbit terms, and none is a barrier."], "members": [{"member": "2.3 per nm², or 4 for each (1×1) cell of the unreconstructed face", "note": "Bonds cut: 5 In–O and 4 In–Cl. It had 1 of its 3 ligands, and took 2 from other atoms.", "r²SCAN+rVV10": 6.38, "RPBE": 3.22, "rev-vdW-DF2": 5.33, "HSE06": 4.84}, {"member": "3.4 per nm², or 6 for each (1×1) cell of the unreconstructed face", "note": "Bonds cut: 5 In–O and 2 In–Cl. It had 1 of its 3 ligands, and took 2 from other atoms.", "r²SCAN+rVV10": 4.37, "RPBE": 1.39, "rev-vdW-DF2": 3.47, "HSE06": 2.95}, {"member": "4.5 per nm², or 8 for each (1×1) cell of the unreconstructed face", "note": "Bonds cut: 5 In–O and 2 In–Cl. It had 1 of its 3 ligands, and took 2 from other atoms.", "r²SCAN+rVV10": 3.91, "RPBE": 0.77, "rev-vdW-DF2": 3.08, "HSE06": 2.29}], "agreement": {"margin": 0.03, "all methods": {"on_each_member's_sign": {"agree": 3, "disagree": 0}, "on_each_pair's_order": {"agree": 3, "disagree": 0}}, "RPBE against r²SCAN+rVV10": {"on_each_member's_sign": {"agree": 3, "disagree": 0}, "on_each_pair's_order": {"agree": 3, "disagree": 0}, "mean_difference": -3.09, "mean_absolute_difference_as_percent_of_the_mean_size": 63.3, "mean_absolute_difference_in_changes_between_members_as_percent_of_their_mean_size": 7.3}, "rev-vdW-DF2 against r²SCAN+rVV10": {"on_each_member's_sign": {"agree": 3, "disagree": 0}, "on_each_pair's_order": {"agree": 3, "disagree": 0}, "mean_difference": -0.927, "mean_absolute_difference_as_percent_of_the_mean_size": 19.0, "mean_absolute_difference_in_changes_between_members_as_percent_of_their_mean_size": 8.9}, "HSE06 against r²SCAN+rVV10": {"on_each_member's_sign": {"agree": 3, "disagree": 0}, "on_each_pair's_order": {"agree": 3, "disagree": 0}, "mean_difference": -1.53, "mean_absolute_difference_as_percent_of_the_mean_size": 31.2, "mean_absolute_difference_in_changes_between_members_as_percent_of_their_mean_size": 8.1}}}]}